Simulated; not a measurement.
{"formula": "Ti2PdGe2", "space_group": "C2/m", "property": "Bader charges", "method": {"name": "r²SCAN, with Bader's analysis of the density", "program": "our DFT code", "known_error": "In our tests on over 100 crystals, our DFT code's and VASP's mean charges of an element differed by 0.01 e in the median, and by about 0.3 e at most, in perchlorates, where our DFT code's match a calculation with all the electrons."}, "notes": ["Sites are numbered by element in the order of the structure's list, and are given only where an element's atoms differ by 0.05 e or more.", "A Bader charge is not an oxidation state: in a salt it's usually smaller, and in an alloy it also counts how the atoms share the space.", "Our own script averages the atoms' charges, and gives any maximum of the density on a bond between two like atoms of a non-metal or metalloid to those atoms.", "Electrons between the atoms, as in an electride, count as an atom's unless the density has a maximum there."], "values": {"mean_charges_e": {"Ti": 1.33, "Pd": -0.89, "Ge": -0.88}, "charges_of_unlike_sites_e": {"Ti1": 1.36, "Ti2": 1.3, "Ge1": -0.52, "Ge2": -1.24}, "mean_basin_volumes_Å3": {"Ti": 11.6, "Pd": 18.7, "Ge": 19.1}}, "structure": {"cell": {"a": 10.078, "b": 3.907, "c": 9.188, "beta": 117.81}, "sites": [["Ti", "4i", 0.0114, 0, 0.1842], ["Ti", "4i", 0.1871, 0, 0.5957], ["Pd", "4i", 0.2895, 0, 0.1427], ["Ge", "4i", 0.3662, 0, 0.918], ["Ge", "4i", 0.4599, 0, 0.6112]], "relaxed_in": "r²SCAN", "starting_structure": "a guess, made by putting other elements into a known structure and scaling its cell"}, "ground_state": {"method": "r²SCAN", "program": "our DFT code", "energy_above_hull_meV_per_atom": 108, "magnetic_order": "none"}, "run_times": {"this_property": ["Our DFT code, r²SCAN single point with Bader charges (10 atoms, 675 k-points): 19 s on 16 vCPUs (AMD EPYC)."]}}